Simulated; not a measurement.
{"formula": "Ac6CrGe2S14", "space_group": "P1", "property": "Bader charges", "method": {"name": "r²SCAN+rVV10, with Bader's analysis of the density", "program": "our DFT code", "known_error": "In our tests on over 100 crystals, our DFT code's and VASP's mean charges of an element differed by 0.01 e in the median, and by about 0.3 e at most, in perchlorates, where our DFT code's match a calculation with all the electrons."}, "notes": ["Sites are numbered by element in the order of the structure's list, and are given only where an element's atoms differ by 0.05 e or more.", "A Bader charge is not an oxidation state: in a salt it's usually smaller, and in an alloy it also counts how the atoms share the space.", "Our own script averages the atoms' charges, and gives any maximum of the density on a bond between two like atoms of a non-metal or metalloid to those atoms.", "The values leave out spin–orbit coupling.", "The remaining notes are on the crystal's structure and ground state.", "Without a U, the gap in r²SCAN+rVV10 of a compound with moments on an open d shell can be several times too narrow.", "r²SCAN+rVV10 can choose the wrong magnetic order, or give one to a crystal that really has none."], "caution": "The crystal's structure or ground state is in some doubt; see the notes after the results.", "values": {"mean_charges_e": {"Cr": 1.18, "Ac": 2.1, "Ge": 1.44, "S": -1.19}, "charges_of_unlike_sites_e": {"S1": -1.32, "S2": -1.32, "S3": -1.34, "S4": -1.1, "S5": -1.1, "S6": -1.08, "S7": -1.08, "S8": -1.34, "S9": -1.32, "S10": -1.32, "S11": -1.09, "S12": -1.08, "S13": -1.08, "S14": -1.08}, "mean_basin_volumes_Å3": {"Cr": 12.3, "Ac": 24.0, "Ge": 12.2, "S": 28.7}}, "structure": {"cell": {"a": 5.904, "b": 10.535, "c": 10.706, "alpha": 119.08, "beta": 90.53, "gamma": 90.08}, "sites": [["Cr", "1a", 0, 0, 0], ["Ac", "1a", 0.2585, 0.2358, 0.365], ["Ac", "1a", 0.2644, 0.6458, 0.8764], ["Ac", "1a", 0.2674, 0.1212, 0.7705], ["Ac", "1a", 0.7514, 0.3556, 0.1249], ["Ac", "1a", 0.7538, 0.8818, 0.2338], ["Ac", "1a", 0.7584, 0.763, 0.6371], ["Ge", "1a", 0.334, 0.6707, 0.3335], ["Ge", "1a", 0.8445, 0.3309, 0.6695], ["S", "1a", 0.2274, 0.2307, 0.0835], ["S", "1a", 0.2276, 0.9216, 0.1512], ["S", "1a", 0.2483, 0.8291, 0.7396], ["S", "1a", 0.4743, 0.5939, 0.1154], ["S", "1a", 0.4746, 0.3348, 0.6721], ["S", "1a", 0.4773, 0.8919, 0.4734], ["S", "1a", 0.4785, 0.5213, 0.4046], ["S", "1a", 0.7502, 0.1738, 0.2626], ["S", "1a", 0.7712, 0.0764, 0.8486], ["S", "1a", 0.7727, 0.77, 0.9215], ["S", "1a", 0.9648, 0.6661, 0.33], ["S", "1a", 0.9824, 0.1095, 0.5303], ["S", "1a", 0.9853, 0.4781, 0.595], ["S", "1a", 0.9864, 0.409, 0.8882]], "relaxed_in": "r²SCAN+rVV10", "starting_structure": "a guess, made by putting other elements into another crystal's structure, and relaxing or resizing it with learned potentials"}, "ground_state": {"method": "r²SCAN+rVV10", "program": "our DFT code", "energy_above_hull_meV_per_atom": 7, "magnetic_order": "antiferromagnetic"}, "notes_on_the_results": {"notes": ["The remaining notes are on the crystal's structure and ground state.", "The crystal's relaxation began in space group P3 with 23 atoms in the primitive cell, and didn't keep that symmetry."]}, "run_times": {"this_property": ["Our DFT code, r²SCAN+rVV10 single point with Bader charges (46 atoms, 48 k-points, spin-polarised): 13 min on 16 vCPUs (Intel Xeon)."]}}